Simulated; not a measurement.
{"material": "Pm-3m LaMg(100) on P-4m2 InGaSb₂(001) [zincblende (100)]", "family": "metals on semiconductors and insulators", "design": {"substrate": "InGaSb2", "film": "LaMg", "fit": 1}, "method": "One abrupt interface between two stoichiometric slabs in vacuum, at 0 K, with the film strained to the substrate. Indices are on the axes of each space group's standard setting. Each crystal was relaxed beforehand in r²SCAN+rVV10 in VASP. The learned potential PET-MAD ranked its faces and endings, and with D3 chose the arrangement, and but for magnetic metals and some other magnets set the film's thinning and inner displacements and each slab's far face, which DFT holds as they are. r²SCAN+rVV10 in our DFT code (PAW, 480 eV, dipole correction) relaxed up to 6 Å on each side of the interface, and the same atoms of each slab alone, for up to three pairs of endings. The values are those of the pair with the highest work of separation less the cost of its two cuts, which is the potential's less what the bare slabs gain in DFT. Band edges are those of the unstrained bulk crystals in HSE06, plus any spin–orbit shift from r²SCAN in VASP, lined up by the atoms' potentials in each slab's middle, and followed to the interface along any field there.", "check_against_measurements": {"summary": "The barriers were compared with published measurements on 249 pairs, whatever face was measured and with a pair's two barriers related by its measured gap, and were 0.45 eV off for electrons and 0.53 for holes (root mean square), with the largest misses on wide gaps. Their differences between two substrates under one metal beat predicting none, though for electrons only narrowly without the gaps of over 5 eV, but those between two metals on one substrate didn't: they were 0.44 eV off against 0.38, though 70% of those measured at 0.2 eV or more had the right sign. The works were compared with those of 62 pairs, mostly from liquid drops on ceramics or glass and then raised by 28% (the median by which the solid metals' calculated surface energies exceed their liquids' measured surface tensions), and were 0.76 J/m² too high on average, most of all on nitrides, SiC and diamond, and their differences were worse than predicting none (1.04 against 0.54 J/m²). The dipole is unchecked. Where two metals' barriers were calculated to differ by 0.65 eV or more, the measured difference was typically a third of that, so a ranking of metals is the calculation's, and may not hold in real contacts. The 25 electron barriers that were calculated at 0.6 eV or less, with 1.5 eV or more for holes, were 0.5 eV too low on average. About a fifth of the library was added after this comparison: most of its magnets, ordered alloys and semimetals, every crystal of over 24 atoms, and those with Pr, Nd or a noble gas. Eleven electron barriers with those metals, seven of them Cr's, were then 0.77 eV off, or 0.43 without Cr on BN, which was 2.2 eV too low. Three more were stopped unfinished.", "properties": {"electron barrier": {"bar": "missed, with an error in a change of substrate of 0.63 eV, against a bar of 0.40 and 1.31 for predicting no change", "least_change_taken_as_resolved": "0.65 eV"}, "hole barrier": {"bar": "missed, with an error in a change of substrate of 0.80 eV, against a bar of 0.40 and 1.71 for predicting no change", "least_change_taken_as_resolved": "0.8 eV"}}, "failed": {"a barrier's change between two metals on one substrate": "an error of 0.44 eV, against a bar of 0.40 and 0.38 for predicting no change", "work of separation": "an error in a change of 1.04 J/m², against a bar of 0.45 and 0.54 for predicting no change"}}, "warnings": ["Under this face, InGaSb₂'s ordered cell has planes with unlike shares of In and Ga, where a random alloy's are alike. So its bare levels and the values belong to this ordering and ending, and needn't be the alloy's.", "InGaSb₂ is a small ordered cell, which stands for a crystal whose mixed atoms are usually disordered. Its gap and band edges may differ from a random one's by a few tenths of an eV.", "Nothing tests how far the two crystals would react in time, or whether this interface could be grown. Other faces, endings or oxygen contents can give very different values."], "caution": "Some of these results are doubtful; see the notes after them.", "substrate": {"formula": "InGaSb2", "space_group": "P-4m2", "lattice_lengths_A": [4.445, 4.445, 6.388], "face": "(001)", "cells_in_the_ending": 2, "outer_planes_before_relaxing": "In, Sb₂ at 1.7 Å", "on_the_relaxed_bare_face": "each element's outermost atom lies at a depth of 0.0 Å for In, 0.2 Å for Sb and 1.8 Å for Ga", "hse06_gap_eV": 0.11, "r2scan_rvv10_gap_without_spin_orbit_coupling_eV": 0.06, "spin_orbit_coupling_included": true, "bare_ionisation_energy_eV": 4.17, "bare_electron_affinity_eV": 4.06}, "film": {"formula": "LaMg", "space_group": "Pm-3m", "lattice_lengths_A": [3.963, 3.963, 3.963], "face": "(100)", "cells_in_the_ending": 1, "outer_planes_before_relaxing": "La, Mg at 2.0 Å", "on_the_relaxed_bare_face": "each element's outermost atom lies at a depth of 0.0 Å for La and 1.8 Å for Mg", "note": "The lattice lengths are the unstrained crystal's, and the bare levels the strained film's.", "bare_work_function_eV": 2.52}, "fit": "5 cells of LaMg(100) on 4 of InGaSb₂(001), with [02-1] along [010], in 79.0 Å² and 94 atoms; the film is strained by +0.3% and +0.3% in the plane and −0.4% along its normal", "values": {"electron_barrier_eV": -0.03, "hole_barrier_eV": 0.14, "work_of_separation_J_per_m2": 2.36, "shortest_distance_across_A": 2.87, "interface_dipole_eV": -1.51}, "standard_errors": {"electron_barrier_eV": 0.2, "hole_barrier_eV": 0.2, "interface_dipole_eV": 0.2}, "definitions": {"electron_barrier_eV": "The substrate's conduction edge less the Fermi level.", "hole_barrier_eV": "The Fermi level less the substrate's valence edge.", "work_of_separation_J_per_m2": "The energy to part the interface into two relaxed slabs, with the film still strained.", "shortest_distance_across_A": "The shortest distance between an atom of the substrate and one of the film.", "interface_dipole_eV": "How far joining raises the film's levels against the substrate's, from where a common vacuum level puts them.", "standard_errors": "Rough allowances for tied endings, a field in a slab, charge in r²SCAN's bands or a semimetal's gap on the k-mesh. They aren't statistical, and leave out the method's own error."}, "search": ["the learned potential PET-MAD, with D3's dispersion, relaxed 32 placings of 4 pairs of endings, and has a work of separation of 2.07 J/m² for this one", "InGaSb₂(001) is made neutral by a partly filled outer plane, and ends, before relaxing and in 2 cells of its face, in In, Sb₂ at 1.7 Å", "LaMg ends, before relaxing and in one cell of its face, in La, Mg at 2.0 Å", "InGaSb₂'s indices are on its ordered cell's axes, and its (001) is the (100) face of its parent zincblende"], "other_endings": ["in the same DFT with InGaSb₂ ending in Ga, Sb₂ at 1.5 Å, which ranks 0.16 J/m² behind: electron barrier 0.21 eV, hole barrier −0.10 eV, dipole −1.95 eV and work of separation 2.16 J/m², with a bare ionisation energy of 4.36 eV for InGaSb₂ and La–Ga nearest across (its joined cell's furthest atom, of Ga, moved 2.78 Å; less sure, for charge in r²SCAN's own bands, a negative barrier, a rearranged joined cell and a rearranged bare slab)", "in the same DFT with InGaSb₂ ending in Ga, Sb₂ at 1.5 Å and LaMg ending in Mg, La at 2.0 Å, which ranks 0.86 J/m² behind: electron barrier −0.17 eV, hole barrier 0.28 eV, dipole −0.55 eV and work of separation 1.47 J/m², with a bare ionisation energy of 4.36 eV for InGaSb₂, a bare work function of 3.53 eV for LaMg and Mg–Ga nearest across (its joined cell's furthest atom, of Mg, moved 2.30 Å; less sure, for charge in r²SCAN's own bands, a negative barrier, a rearranged joined cell, a rearranged bare slab and a slab that may have changed form)"], "bonding": "shortest distance across 2.87 Å (Mg–Sb, the film's atom first); contacts within 1.17 times their covalent radii and 0.7 Å of both atoms' shortest: Mg–Sb 1.3 per nm² at 2.87 Å, Mg–In 5.1 per nm² at 2.91–3.09 Å, La–Ga 6.3 per nm² at 2.97–3.20 Å, La–Sb 21.5 per nm² at 3.16–3.75 Å, La–In 8.9 per nm² at 3.25–3.55 Å", "structure": {"cell_A": [[0.0, 8.889, 0.0], [-8.889, 0.0, 0.0], [0.0, 0.0, 48.0]], "symbols": "In Sb Sb Ga Ga Sb Sb In In Sb Sb Ga Ga Sb Sb In In Sb Sb Ga Ga Sb Sb In In Sb Sb Ga Ga Sb Sb In In Sb Sb Ga Ga Sb Sb In In Sb Sb Ga Ga Sb Sb In In Sb Sb Ga Ga Sb Sb In In Sb Sb Ga Ga Sb Sb In Mg La Mg La Mg La Mg La Mg La Mg La Mg La Mg La Mg La Mg La Mg La Mg La Mg La Mg La Mg La", "substrate_atoms": 64, "positions_from_the_learned_potential_A": [[-0.0, 0.01, 6.73], [-0.0, 6.23, 6.88], [-0.0, 2.68, 6.88], [-2.23, 6.67, 8.42], [-2.23, 2.23, 8.42], [-6.64, 4.45, 9.95], [-2.24, 4.45, 9.95], [0.0, 0.0, 11.65], [0.0, 4.44, 11.65], [0.0, 6.67, 13.35], [0.0, 2.22, 13.35], [-2.22, 6.67, 14.84], [-2.22, 2.22, 14.84], [-6.67, 4.44, 16.33], [-2.22, 4.44, 16.33], [0.0, 0.0, 18.04], [0.0, 4.44, 18.04], [0.0, 6.67, 19.74], [0.0, 2.22, 19.74], [-2.22, 6.67, 21.23], [-2.22, 2.22, 21.23], [-6.67, 4.44, 22.72], [-2.22, 4.44, 22.72], [0.0, 0.0, 24.42], [0.0, 4.44, 24.42], [-0.08, 6.67, 26.13], [-0.08, 2.2, 26.14], [-2.22, 6.75, 27.78], [-2.22, 1.91, 27.74], [-6.54, 4.36, 28.87], [-2.31, 4.42, 29.06], [-8.74, 5.38, 30.36], [-4.45, 4.46, 6.73], [-4.45, 1.78, 6.88], [-4.45, 7.13, 6.88], [-6.67, 2.23, 8.42], [-6.67, 6.67, 8.42], [-2.2, 0.0, 9.95], [-6.69, 0.01, 9.95], [-4.44, 4.44, 11.65], [-4.44, 0.0, 11.65], [-4.44, 2.22, 13.35], [-4.44, 6.67, 13.35], [-6.67, 2.22, 14.84], [-6.67, 6.67, 14.84], [-2.22, 0.0, 16.33], [-6.67, 0.0, 16.33], [-4.44, 4.44, 18.04], [-4.44, 0.0, 18.04], [-4.44, 2.22, 19.74], [-4.44, 6.67, 19.74], [-6.67, 2.22, 21.23], [-6.67, 6.67, 21.23], [-2.22, 0.0, 22.72], [-6.67, 0.0, 22.72], [-4.44, 4.44, 24.42], [-4.44, 0.0, 24.42], [-4.41, 2.2, 26.16], [-4.35, 6.69, 26.13], [-6.71, 2.06, 27.47], [-6.65, 6.61, 27.38], [-2.08, 8.36, 30.04], [-6.81, 8.7, 29.02], [-4.83, 7.9, 31.06], [-5.12, 6.89, 41.27], [-7.79, 7.78, 39.31], [-5.12, 6.9, 37.34], [-8.09, 7.81, 35.25], [-5.17, 7.29, 33.79], [-8.09, 8.06, 31.92], [-1.56, 8.67, 41.27], [-4.24, 0.67, 39.31], [-1.57, 8.68, 37.34], [-4.22, 0.74, 35.72], [-2.25, 8.84, 33.16], [-4.4, 2.03, 29.78], [-3.34, 3.34, 41.27], [-6.01, 4.23, 39.31], [-3.35, 3.34, 37.34], [-5.91, 4.32, 35.28], [-3.33, 2.83, 33.35], [-5.9, 4.66, 31.98], [-8.68, 5.12, 41.27], [-2.46, 6.01, 39.31], [-8.68, 5.12, 37.34], [-2.49, 5.89, 35.26], [-8.71, 4.96, 33.41], [-2.61, 5.64, 31.97], [-6.9, 1.56, 41.27], [-0.68, 2.45, 39.31], [-6.9, 1.56, 37.34], [-0.46, 2.24, 35.08], [-6.29, 1.53, 33.19], [-0.12, 2.14, 29.93]], "relaxed_positions_A": [[-0.0, 0.01, 6.73], [-0.0, 6.23, 6.88], [-0.0, 2.68, 6.88], [-2.23, 6.67, 8.42], [-2.23, 2.23, 8.42], [-6.64, 4.45, 9.95], [-2.24, 4.45, 9.95], [0.0, 0.0, 11.65], [0.0, 4.44, 11.65], [0.0, 6.67, 13.35], [0.0, 2.22, 13.35], [-2.22, 6.67, 14.84], [-2.22, 2.22, 14.84], [-6.67, 4.44, 16.33], [-2.22, 4.44, 16.33], [0.0, 0.0, 18.04], [0.0, 4.44, 18.04], [0.0, 6.67, 19.74], [0.0, 2.22, 19.74], [-2.22, 6.67, 21.23], [-2.22, 2.22, 21.23], [-6.67, 4.44, 22.72], [-2.22, 4.44, 22.72], [0.0, 0.0, 24.42], [0.0, 4.44, 24.42], [-0.08, 6.67, 26.18], [0.21, 2.21, 26.1], [-2.17, 7.12, 27.92], [-2.05, 1.78, 27.57], [-6.52, 4.57, 29.4], [-2.08, 4.42, 28.93], [-9.21, 4.8, 31.09], [-4.45, 4.46, 6.73], [-4.45, 1.78, 6.88], [-4.45, 7.13, 6.88], [-6.67, 2.23, 8.42], [-6.67, 6.67, 8.42], [-2.2, 0.0, 9.95], [-6.69, 0.01, 9.95], [-4.44, 4.44, 11.65], [-4.44, 0.0, 11.65], [-4.44, 2.22, 13.35], [-4.44, 6.67, 13.35], [-6.67, 2.22, 14.84], [-6.67, 6.67, 14.84], [-2.22, 0.0, 16.33], [-6.67, 0.0, 16.33], [-4.44, 4.44, 18.04], [-4.44, 0.0, 18.04], [-4.44, 2.22, 19.74], [-4.44, 6.67, 19.74], [-6.67, 2.22, 21.23], [-6.67, 6.67, 21.23], [-2.22, 0.0, 22.72], [-6.67, 0.0, 22.72], [-4.44, 4.44, 24.42], [-4.44, 0.0, 24.42], [-4.23, 2.22, 26.08], [-4.32, 6.64, 26.13], [-6.39, 2.19, 27.59], [-6.62, 6.6, 27.47], [-1.79, 8.93, 31.09], [-6.33, 8.6, 29.2], [-5.08, 9.81, 32.85], [-5.56, 6.77, 42.02], [-8.23, 7.66, 40.06], [-5.57, 6.78, 38.08], [-8.19, 7.55, 36.04], [-5.2, 6.94, 33.97], [-7.87, 7.78, 31.98], [-2.01, 8.55, 42.02], [-4.68, 0.55, 40.06], [-2.01, 8.56, 38.08], [-4.74, 0.66, 36.14], [-2.08, 8.58, 33.93], [-4.12, 2.02, 29.82], [-3.79, 3.22, 42.02], [-6.46, 4.11, 40.06], [-3.79, 3.22, 38.08], [-6.46, 4.2, 35.96], [-3.29, 3.28, 33.74], [-6.39, 4.06, 32.52], [-9.12, 4.99, 42.02], [-2.9, 5.89, 40.06], [-9.12, 5.0, 38.08], [-2.87, 5.81, 36.1], [-9.31, 4.81, 34.0], [-3.9, 6.57, 30.44], [-7.34, 1.44, 42.02], [-1.12, 2.33, 40.06], [-7.35, 1.44, 38.08], [-1.12, 2.34, 36.26], [-7.73, 1.5, 34.14], [0.18, 1.95, 29.52]], "largest_force_eV_per_A": 0.035}, "notes_on_the_results": {"known_limit": "Against measurements of liquid metals on crystals with a gap, this method's works of separation did worse than predicting no change. They are those of ideal, clean faces, and can be many times the measured ones, above all on diamond, SiC and nitrides. ", "warnings": ["InGaSb₂'s bare levels, and so the dipole, are those of its partly filled plane, and may be far from a real surface's. So may the line-up, where the crystals hardly bond.", "r²SCAN inverts InGaSb₂'s bands, at least with spin–orbit coupling, so its shifts are those of its p and s levels at Γ, which were told apart once beforehand. Its edges are less sure for that.", "The Fermi level has reached r²SCAN's own conduction band, whose carriers hold it back, so the barriers are less sure. The edges are read just behind the relaxed atoms.", "A negative barrier's size isn't reliable, since the edges were corrected after the charge had settled, and the k-mesh misses the band's extremum. It means that there is little or no barrier, and that the other is about the gap.", "The joined cell has rearranged, moving an atom of In in InGaSb₂ by 2.3 Å and an atom of La in LaMg by 3.0 Å, and another search could end elsewhere.", "The crystals have begun to react or mix, and the values include that. These atoms have lost at least half of their shortest bonds to their own crystal, and are bonded to the other: 1 Sb of InGaSb₂ (from Ga to Mg), 1 In of InGaSb₂ (from Sb to Mg) and 3 La of LaMg (from Mg to Ga).", "Alone, the slab of InGaSb₂ has rearranged, moving an atom of In by 1.4 Å. Its bare levels are that slab's, and the work is measured against it.", "In the joined cell, through much of the slab of LaMg, some distances between neighbours have changed by about 0.4 Å beyond any strain, so it may no longer have the structure that is named."]}, "run_times": ["structure search with the learned potential PET-MAD and D3 (94 atoms): 199 s on 16 vCPUs (AMD EPYC).", "r²SCAN+rVV10 potentials and edges of a bulk crystal in our DFT code (4 atoms): 4 s on 16 vCPUs (AMD EPYC).", "HSE06 band edges of a bulk crystal in our DFT code (4 atoms): 6 s on 16 vCPUs (AMD EPYC).", "r²SCAN+rVV10 relaxation of a slab in our DFT code, 6 runs (64 to 94 atoms): 129 to 1,810 s each on 16 vCPUs (Intel Xeon).", "r²SCAN+rVV10 single point of a slab in our DFT code, 4 runs (64 to 94 atoms): 123 to 579 s each on 16 vCPUs (Intel Xeon).", "r²SCAN+rVV10 relaxation of a slab in our DFT code, 2 runs (30 atoms): 91 to 179 s each on 16 vCPUs (Intel Xeon).", "r²SCAN+rVV10 single point of a slab in our DFT code, 3 runs (30 to 94 atoms): 90 to 2,511 s each on 16 vCPUs (Intel Xeon)."]}